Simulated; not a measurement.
{"formula": "Ti3Ni7As4", "space_group": "C2/m", "property": "plasma frequency and Fermi velocity", "method": {"name": "r²SCAN", "program": "The DFT code and BoltzTraP2 26.3.1", "known_error": "In our tests on 28 metals, its plasma frequencies missed the measured ones by 13% in the median and were mostly too high, most of all in the magnets Fe and FeSn, at 1.7 and 2.6 times the measured."}, "notes": ["BoltzTraP2 interpolated the bands from 861 irreducible k-points. The sums over the Fermi surface are at 300 K, without spin–orbit coupling. The plasma frequency is Drude's, unscreened. All electrons are taken to have one mean free path λ, which isn't calculated. Correlations that make electrons heavier are left out."], "structure": {"cell": {"a": 13.829, "b": 3.698, "c": 8.619, "beta": 124.81}, "sites": [["Ti", "2a", 0, 0, 0], ["Ti", "4i", 0.3226, 0, 0.3295], ["Ni", "2c", 0, 0, 0.5], ["Ni", "4i", 0.1672, 0, 0.4363], ["Ni", "4i", 0.3119, 0, 0.9838], ["Ni", "4i", 0.4839, 0, 0.6862], ["As", "4i", 0.1073, 0, 0.8232], ["As", "4i", 0.3416, 0, 0.7492]], "relaxed_in": "r²SCAN", "starting_structure": "a guess, made by putting other elements into another crystal's structure, and relaxing or resizing it with learned potentials"}, "values": {"plasma_frequency_eV": 2.03, "rms_fermi_velocity_1e5_m_per_s": 1.86, "resistivity_times_mean_free_path_1e-16_ohm_m2": 24.0, "lowest_plasma_frequency_eV": 1.8, "highest_plasma_frequency_eV": 2.27, "resistivity_times_mean_free_path_along_best_axis_1e-16_ohm_m2": 19.8, "resistivity_times_mean_free_path_along_worst_axis_1e-16_ohm_m2": 29.1}, "ground_state": {"method": "r²SCAN", "program": "dft", "energy_above_hull_meV_per_atom": 12, "magnetic_order": "none"}, "notes_on_the_results": {"notes": ["The plasma frequency is 2.27 eV at 10° from [10−1], 2.01 along b and 1.80 at 21° from [101], with a root mean square of 2.03. On their own k-mesh, these sums have 0.59 states per eV and atom at the Fermi level.", "The resistivity times λ is 19.8 × 10⁻¹⁶ Ω m² at 11° from [10−1], 25.0 along b and 29.1 at 19° from [101], with a harmonic mean of 24.0."]}, "run_times": {"this_property": ["r²SCAN single point with band energies, 5 runs (14 atoms, 288 k-points): from 12 s (bands at 119 k-points) to 59 s (bands at 320 k-points) on 16 vCPUs, summing to 3.1 min.", "BoltzTraP2, band interpolation and Boltzmann transport, 3 runs (14 atoms, 7 bands): from 3 s (119 irreducible k-points) to 4 s (861 irreducible k-points) on 4 vCPUs (Intel Xeon), summing to 10 s.", "Together these used 51 vCPU-minutes."]}}